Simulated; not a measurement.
{"property": "how strain changes a point defect's energies", "host": "monoclinic ZrO2", "formula": "ZrO2", "defect": "F on a site of O paired with Nb on a site of Zr", "symbol": "F_O–Nb_Zr", "method": "Plane-wave PAW DFT, in a supercell of 144 sites with one k-point away from Γ, Gaussian smearing of 0.01 eV and no symmetry, at 0 K and without vibrations, dispersion or spin–orbit coupling. Each charge starts from its own lowest site, structure and spin, which a search of many sites, rebonded shapes and random moves had found in r²SCAN and HSE06, without strain and with an older build. HSE06 relaxed the atoms to 0.005 eV/Å without strain, and to 0.01 at each strain of the series. DD-r²SCAN and r²SCAN each moved the atoms again, without strain. Each method has its own lattice and elastic constants, and its cutoff's middle is 510 eV in HSE06, 570 eV in DD-r²SCAN and 570 eV in r²SCAN. DD-r²SCAN is a dielectric-dependent global hybrid on r²SCAN, whose 20.6% of exact exchange is the inverse of r²SCAN's optical permittivity. Each relaxed cell was searched for lower electronic states, with an open shell's net spin held. A strained one starts from the unstrained structure and magnetic order, so another form may come lower under strain. Dipoles come from the stress less the perfect supercell's, averaged over the defect's own symmetry. Charged formation energies have Kumagai and Oba's correction, with r²SCAN's static permittivity and its slope in the strain. Their dipoles take the band edge's own slope, in place of the program's estimated offset.", "known_error": "Against measurements, and as a share of their mean size, HSE06 missed the volumes of 12 dopants in Si, Ge, GaAs and diamond by 20% on average, the pressure shifts of 16 levels in Si, Ge, GaAs and InP by 19%, and the traceless dipoles of 6 defects in Si and diamond by 26%, with every clear sign right. Most of those levels' shifts are largely the band's own. No other host was checked, and so no oxide or nitride.", "definitions": "Strain and stress are positive in tension. The conventional cell's a lies along x and its b in the plane of x and y, and tensors are listed as xx, yy, zz, yz, xz and xy. The elastic dipole is minus the formation energy's slope in the strain, with the atoms' chemical potentials fixed. The relaxation volume is that energy's slope in the pressure, where 1 Å³ is 6.24 meV/GPa. It's the crystal's change of volume at a fixed number of sites. An atom's listed neighbours are only its nearest, and may leave out bonds that are over about a tenth longer. A charged defect's values depend on where its electrons go, and have the Fermi level tied to the valence band's top unless they name the conduction band. Where a strain splits either edge, dipoles and slopes take its mean, while the series takes the highest valence state and the lowest conduction one. Under biaxial strain the crystal is a film on the named plane with a free face, and under uniaxial stress a bar along the named direction with free sides, both by linear elasticity. The values hold only for the printed form and its copies under the host's symmetry. Any form on an unlike site or along an unlike bond wasn't strained, though it can lie close in energy and have slopes of the other sign.", "notes": ["At the charge +2: In the search this pair lay above its separated parts at every Fermi level, so it isn't bound, and would last only while they can't move.", "All the methods share a supercell and k-point that needn't have the host's symmetry. Where an unpaired electron has nearly equal orbitals to choose from, that can pick one or turn the dipole."], "host_crystal": {"space_group": "P2_1/c", "a_b_c_Å": {"HSE06": [5.15, 5.197, 5.323], "DD-r²SCAN": [5.135, 5.199, 5.305], "r²SCAN": [5.153, 5.225, 5.33]}, "β_in_HSE06_degrees": 99.6, "volume_per_atom_Å3": {"HSE06": 11.71, "DD-r²SCAN": 11.65, "r²SCAN": 11.8}, "bulk_modulus_GPa": {"HSE06": 203, "DD-r²SCAN": 185, "r²SCAN": 176}, "elastic_constants_in_HSE06_GPa": {"C11": 344, "C12": 177, "C13": 107, "C15": 45, "C22": 393, "C23": 170, "C25": -6, "C33": 293, "C35": 1, "C44": 87, "C46": -10, "C55": 92, "C66": 130}, "band_gap_eV": {"HSE06": 5.3, "DD-r²SCAN": 6.02, "r²SCAN": 4.15}, "gap_under_pressure_meV_per_GPa": {"HSE06": -3.6, "DD-r²SCAN": 1.9, "r²SCAN": 0.8}, "dipole_to_add_per_unit_charge_for_the_conduction_band_in_HSE06_eV": [0.1, 3.7, -3.5, 0.0, -2.1, 0.0]}, "states": [{"charge": 2, "net_spin_μB": 0, "structure_in_HSE06": {"point_group_within_0.1_Å": "1", "in_words": "One Nb has 6 O at 1.92 to 2.18 Å and 1 F at 2.31 Å, and lies on a site of Zr, which in the perfect crystal has 7 neighbours at a mean 2.15 Å. One F has 2 Zr at 2.15 to 2.19 Å, 1 Nb at 2.31 Å and 2 O at 2.43 to 2.50 Å, and lies on a site of O, which in the perfect crystal has 3 neighbours at a mean 2.08 Å.", "nearest_atoms_Å": ["Nb 0.41 -0.35 1.03", "F -0.42 0.38 -1.00", "O -0.75 1.07 1.58", "O -1.20 -1.36 0.62", "O 1.00 -1.72 2.29", "O 1.76 0.77 0.00", "Zr -2.19 -0.79 -1.30", "O 1.49 0.70 2.57", "O 1.42 -1.79 -0.26", "Zr 0.88 1.97 -1.75"]}, "Bader_charges_and_volumes_in_HSE06": "Nb +2.95 e and 9.0 Å³; F -0.80 e and 11.4 Å³; the perfect host's O -1.36 e and 12.7 Å³; the perfect host's Zr +2.73 e and 9.8 Å³", "elastic_dipole_eV": {"HSE06": [-8.9, -2.8, 1.9, -0.9, 1.7, 2.9], "DD-r²SCAN": [-10.5, -3.0, -1.1, -0.9, 2.0, 3.0], "r²SCAN": [-9.5, -2.4, -0.7, -0.8, 1.8, 2.9]}, "relaxation_volume_Å3": {"HSE06": -2.7, "DD-r²SCAN": -4.9, "r²SCAN": -4.6}, "relaxation_volume_with_the_Fermi_level_at_the_conduction_band_Å3": {"HSE06": -3.8, "DD-r²SCAN": -4.3, "r²SCAN": -4.3}, "slopes_of_the_formation_energy": {"meV_per_%_of_biaxial_strain": {"(0 0 1)": {"HSE06": 142, "DD-r²SCAN": 131, "r²SCAN": 118}}, "meV_per_%_of_strain_under_uniaxial_stress": {"[1 0 0]": {"HSE06": 89, "DD-r²SCAN": 103, "r²SCAN": 95}}}}, {"charge": 1, "net_spin_μB": 1, "structure_in_HSE06": {"point_group_within_0.04_Å": "1", "in_words": "One Nb has 6 O at 1.99 to 2.21 Å and 1 F at 2.22 Å, and lies 0.16 Å from a site of Zr, which in the perfect crystal has 7 neighbours at a mean 2.15 Å. One F has 2 Zr at 2.15 to 2.27 Å, 1 Nb at 2.22 Å and 2 O at 2.49 to 2.54 Å, and lies on a site of O, which in the perfect crystal has 3 neighbours at a mean 2.08 Å. The largest moments, in μB, are 0.78 on Nb.", "nearest_atoms_Å": ["Nb 0.67 0.80 -0.38", "F -0.69 -0.77 0.41", "O -1.07 1.73 -0.58", "O 1.69 2.22 -1.51", "O -0.17 -0.02 -2.11", "O 1.29 2.17 1.08", "Zr -2.44 -1.98 0.10", "O 2.19 -0.40 -1.29", "O 1.60 -0.33 1.27", "Zr 0.17 -1.52 2.37", "O -1.56 -2.58 1.97"]}, "Bader_charges_and_volumes_in_HSE06": "Nb +2.58 e and 10.4 Å³; F -0.81 e and 11.4 Å³", "elastic_dipole_eV": {"HSE06": [-3.7, -2.0, -0.5, -0.4, 0.0, 3.1], "DD-r²SCAN": [-4.2, -2.0, -1.5, -0.4, 0.1, 3.2], "r²SCAN": [-4.0, -1.8, -1.4, -0.4, 0.0, 3.2]}, "relaxation_volume_Å3": {"HSE06": -1.5, "DD-r²SCAN": -2.3, "r²SCAN": -2.3}, "relaxation_volume_with_the_Fermi_level_at_the_conduction_band_Å3": {"HSE06": -2.1, "DD-r²SCAN": -2.0, "r²SCAN": -2.2}, "slopes_of_the_formation_energy": {"meV_per_%_of_biaxial_strain": {"(0 0 1)": {"HSE06": 52, "DD-r²SCAN": 48, "r²SCAN": 44}}, "meV_per_%_of_strain_under_uniaxial_stress": {"[1 0 0]": {"HSE06": 28, "DD-r²SCAN": 34, "r²SCAN": 32}}}}, {"charge": 0, "net_spin_μB": 2, "structure_in_HSE06": {"point_group_within_0.04_Å": "1", "in_words": "One Nb has 6 O at 2.09 to 2.27 Å and 1 F at 2.21 Å, and lies on a site of Zr, which in the perfect crystal has 7 neighbours at a mean 2.15 Å. One F has 2 Zr at 2.14 to 2.25 Å, 1 Nb at 2.21 Å and 2 O at 2.52 to 2.54 Å, and lies on a site of O, which in the perfect crystal has 3 neighbours at a mean 2.08 Å. The largest moments, in μB, are 1.50 on Nb.", "nearest_atoms_Å": ["Nb 0.67 0.79 -0.39", "F -0.69 -0.76 0.42", "O -1.11 1.84 -0.63", "Zr -2.44 -1.95 0.10", "O -0.18 0.00 -2.17", "O 1.72 2.29 -1.55", "O 1.26 2.25 1.14", "O 2.25 -0.41 -1.35", "Zr 0.17 -1.48 2.37", "O 1.65 -0.34 1.32", "O -1.57 -2.55 1.97"]}, "Bader_charges_and_volumes_in_HSE06": "Nb +2.15 e and 12.2 Å³; F -0.81 e and 11.5 Å³", "elastic_dipole_eV": {"HSE06": [1.3, -0.3, 1.8, -0.6, -1.1, 1.7], "DD-r²SCAN": [2.1, -0.1, 2.7, -0.5, -1.1, 1.8], "r²SCAN": [1.2, -0.6, 2.2, -0.6, -1.5, 1.7]}, "relaxation_volume_Å3": {"HSE06": 1.2, "DD-r²SCAN": 2.4, "r²SCAN": 2.0}, "slopes_of_the_formation_energy": {"meV_per_%_of_biaxial_strain": {"(0 0 1)": {"HSE06": 2, "DD-r²SCAN": 4, "r²SCAN": 10}}, "meV_per_%_of_strain_under_uniaxial_stress": {"[1 0 0]": {"HSE06": -17, "DD-r²SCAN": -26, "r²SCAN": -22}}}}], "levels": [{"transition": "(+2/+1)", "notes": ["These charges' lowest forms are different centres, on unlike sites, along unlike axes or with their parts exchanged. So this level and its shifts hold only if the defect can move from one to the other."], "above_the_valence_band_eV": {"HSE06": 3.52, "DD-r²SCAN": 3.83, "r²SCAN": 2.93}, "growth_of_its_distance_from_the_valence_band_meV_per_GPa": {"HSE06": 7, "DD-r²SCAN": 16, "r²SCAN": 14}, "growth_of_its_distance_from_the_conduction_band_meV_per_GPa": {"HSE06": -11, "DD-r²SCAN": -14, "r²SCAN": -13}}, {"transition": "(+1/0)", "above_the_valence_band_eV": {"HSE06": 4.13, "DD-r²SCAN": 4.45, "r²SCAN": 3.39}, "growth_of_its_distance_from_the_valence_band_meV_per_GPa": {"HSE06": 17, "DD-r²SCAN": 29, "r²SCAN": 27}, "growth_of_its_distance_from_the_conduction_band_meV_per_GPa": {"HSE06": -21, "DD-r²SCAN": -27, "r²SCAN": -26}}], "agreement_of_the_methods": "Each of the defect's volumes and slopes has 3 methods. Of the 15 that aren't close to zero, they agree on every sign, and their range is a median 27% of the largest size. They agree on the order of the charges' volumes.", "series_in_HSE06": {"hydrostatic_pressure": {"volume_change_%": [-1.5, 0.0, 1.5], "pressure_GPa": [2.91, 0.0, -3.05], "band_gap_eV": [5.294, 5.296, 5.311], "charge_+2": {"change_in_formation_energy_meV": [-67, 0, 28], "the_same_at_the_conduction_band_meV": [-71, 0, 58], "mean_distance_from_Nb_to_its_4_nearest_O_Å": [1.961, 1.962, 1.961], "mean_distance_from_F_to_its_2_nearest_Zr_Å": [2.158, 2.166, 2.177]}, "charge_+1": {"change_in_formation_energy_meV": [-35, 0, 22], "the_same_at_the_conduction_band_meV": [-37, 0, 37], "mean_distance_from_Nb_to_its_6_nearest_O_Å": [2.091, 2.099, 2.107], "mean_distance_from_F_to_its_2_nearest_Zr_Å": [2.201, 2.209, 2.219]}, "charge_0": {"change_in_formation_energy_meV": [30, 0, -20], "mean_distance_from_Nb_to_its_6_nearest_O_Å": [2.164, 2.174, 2.185], "mean_distance_from_F_to_its_2_nearest_Zr_Å": [2.186, 2.195, 2.205]}, "(+2/+1)_between_different_centres_above_the_valence_band_eV": [3.549, 3.517, 3.511], "(+1/0)_above_the_valence_band_eV": [4.191, 4.127, 4.085]}, "biaxial_strain_on_(0 0 1)": {"strain_%": [-2.0, -1.0, 0.0, 1.0, 2.0], "stress_GPa": [-8.19, -4.09, 0.0, 3.97, 7.74], "volume_change_per_unit_strain": 1.05, "band_gap_eV": [5.553, 5.396, 5.296, 5.226, 5.17], "rise_of_the_valence_top_beyond_its_mean_slope_meV": [-42, -12, 0, -10, -36], "charge_+2": {"change_in_formation_energy_meV": [-380, -168, 0, 118, 195], "the_same_at_the_conduction_band_meV": [134, 32, 0, -22, -58], "mean_distance_from_Nb_to_its_4_nearest_O_Å": [1.94, 1.951, 1.962, 1.971, 1.978], "mean_distance_from_F_to_its_2_nearest_Zr_Å": [2.133, 2.149, 2.166, 2.186, 2.206]}, "charge_+1": {"change_in_formation_energy_meV": [-152, -66, 0, 40, 59], "the_same_at_the_conduction_band_meV": [105, 34, 0, -30, -67], "mean_distance_from_Nb_to_its_6_nearest_O_Å": [2.091, 2.095, 2.099, 2.103, 2.106], "mean_distance_from_F_to_its_2_nearest_Zr_Å": [2.214, 2.21, 2.209, 2.209, 2.208]}, "charge_0": {"change_in_formation_energy_meV": [-27, -8, 0, -4, -18], "mean_distance_from_Nb_to_its_6_nearest_O_Å": [2.16, 2.167, 2.174, 2.181, 2.188], "mean_distance_from_F_to_its_2_nearest_Zr_Å": [2.194, 2.193, 2.195, 2.198, 2.202]}, "(+2/+1)_between_different_centres_above_the_valence_band_eV": [3.745, 3.619, 3.517, 3.439, 3.381], "(+1/0)_above_the_valence_band_eV": [4.252, 4.184, 4.127, 4.082, 4.049]}, "uniaxial_stress_along_[1 0 0]": {"strain_%": [-1.0, 0.0, 1.0], "stress_GPa": [-2.3, 0.0, 2.43], "volume_change_per_unit_strain": 0.47, "band_gap_eV": [5.296, 5.296, 5.285], "charge_+2": {"change_in_formation_energy_meV": [-89, 0, 82], "the_same_at_the_conduction_band_meV": [-89, 0, 60], "mean_distance_from_Nb_to_its_4_nearest_O_Å": [1.96, 1.962, 1.964], "mean_distance_from_F_to_its_2_nearest_Zr_Å": [2.159, 2.166, 2.174]}, "charge_+1": {"change_in_formation_energy_meV": [-29, 0, 25], "the_same_at_the_conduction_band_meV": [-29, 0, 14], "mean_distance_from_Nb_to_its_6_nearest_O_Å": [2.098, 2.099, 2.1], "mean_distance_from_F_to_its_2_nearest_Zr_Å": [2.209, 2.209, 2.21]}, "charge_0": {"change_in_formation_energy_meV": [18, 0, -18], "mean_distance_from_Nb_to_its_6_nearest_O_Å": [2.172, 2.174, 2.176], "mean_distance_from_F_to_its_2_nearest_Zr_Å": [2.194, 2.195, 2.197]}, "(+2/+1)_between_different_centres_above_the_valence_band_eV": [3.577, 3.517, 3.46], "(+1/0)_above_the_valence_band_eV": [4.173, 4.127, 4.084]}}, "run_times": ["HSE06 relaxation and search for lower states of the perfect supercell, in the DFT code (144 atoms): 37 s on one H200.", "HSE06 relaxation and search for lower states, in the DFT code, 3 runs (144 atoms): 34 to 48 s each on one H100.", "HSE06 relaxations and searches for lower states under strain of the perfect supercell, in the DFT code, 2 runs (144 atoms): 54 to 107 s each on one H100.", "HSE06 relaxations and searches for lower states under strain of the perfect supercell, in the DFT code (144 atoms): 51 s on one H200.", "HSE06 relaxations and searches for lower states under strain, in the DFT code, 3 runs (144 atoms): 240 to 311 s each on one H100.", "DD-r²SCAN relaxation and search for lower states of the perfect supercell, in the DFT code (144 atoms): 49 s on one H200.", "DD-r²SCAN relaxation and search for lower states, in the DFT code, 3 runs (144 atoms): 46 to 62 s each on one H100.", "r²SCAN relaxation and search for lower states of the perfect supercell, in the DFT code (144 atoms): 147 s on 8 vCPUs (AMD EPYC).", "r²SCAN relaxation and search for lower states, in the DFT code, 3 runs (144 atoms): 236 to 442 s each on 8 vCPUs (AMD EPYC 9755)."]}